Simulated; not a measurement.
{"material": "Fm-3m SrF₂(111) on I4/mmm Th₂N₂Te(101)", "family": "junctions of semiconductors and insulators", "design": {"substrate": "Th2N2Te", "film": "SrF2", "fit": 1}, "method": "One abrupt interface between two stoichiometric slabs in vacuum, at 0 K, with the film strained to the substrate. Indices are on the axes of each space group's standard setting. Each crystal was relaxed beforehand in r²SCAN+rVV10 in VASP. The learned potential PET-MAD ranked its faces and endings, and with D3 chose the arrangement, and but for magnetic metals and some other magnets set the film's thinning and inner displacements and each slab's far face, which DFT holds as they are. r²SCAN+rVV10 in our DFT code (PAW, 480 eV, dipole correction) relaxed up to 6 Å on each side of the interface, and the same atoms of each slab alone, for up to three pairs of endings. The values are those of the pair with the highest work of separation less the cost of its two cuts, which is the potential's less what the bare slabs gain in DFT. Band edges are those of the unstrained bulk crystals in HSE06, plus any spin–orbit shift from r²SCAN in VASP, lined up by the atoms' potentials in each slab's middle, and followed to the interface along any field there.", "check_against_measurements": {"summary": "The valence offsets were compared with published measurements on 103 pairs, whatever face was measured, and the conduction offsets on 40, many of them derived from measured gaps. They were 0.91 and 0.93 eV off (root mean square). Half of the valence offsets were within 0.38 eV, but 19 missed by over 1 eV, and the worst by 3.9 eV. Sorted afterwards, those with a face that is said to be made neutral by a partly filled plane, or with a warning of a field, did no better than predicting no change, and those with a gap of over 6 eV were about 1.2 eV off. The work and the dipole are unchecked. About a fifth of the library was added after this comparison: most of its magnets, ordered alloys and semimetals, every crystal of over 24 atoms, and those with Pr, Nd or a noble gas.", "properties": {"valence offset": {"bar": "missed, with a mean error in a change of 0.92 eV, against a bar of 0.35 and 1.76 for predicting no change", "least_change_taken_as_resolved": "0.95 eV"}, "conduction offset": {"bar": "missed, with a mean error in a change of 0.70 eV, against a bar of 0.35 and 1.42 for predicting no change", "least_change_taken_as_resolved": "0.95 eV"}}}, "known_limit": "Our DFT code often warns that a k-mesh, which is shifted off Γ, lacks the crystal's symmetry. For 107 bulk crystals with that warning, the HSE06 gaps were within 0.1 eV of VASP's. Its effect on the slabs is untested.", "warnings": ["Nothing tests how far the two crystals would react in time, or whether this interface could be grown. Other faces, endings or oxygen contents can give very different values."], "substrate": {"formula": "Th2N2Te", "space_group": "I4/mmm", "lattice_lengths_A": [4.096, 4.096, 13.086], "face": "(101)", "cells_in_the_ending": 1, "outer_planes_before_relaxing": "Th, N at 0.3 Å, Te at 1.3 Å, N at 2.3 Å", "on_the_relaxed_bare_face": "each element's outermost atom lies at a depth of 0.0 Å for Th, 0.1 Å for N and 1.1 Å for Te", "hse06_gap_eV": 2.05, "r2scan_rvv10_gap_without_spin_orbit_coupling_eV": 1.98, "spin_orbit_coupling_included": true, "bare_ionisation_energy_eV": 3.19, "bare_electron_affinity_eV": 1.14}, "film": {"formula": "SrF2", "space_group": "Fm-3m", "lattice_lengths_A": [5.774, 5.774, 5.774], "face": "(111)", "cells_in_the_ending": 1, "outer_planes_before_relaxing": "F, Sr at 0.8 Å, F at 1.7 Å", "on_the_relaxed_bare_face": "each element's outermost atom lies at a depth of 0.0 Å for F and 0.9 Å for Sr", "note": "The lattice lengths are the unstrained crystal's, and the bare levels the strained film's.", "hse06_gap_eV": 9.07, "r2scan_rvv10_gap_without_spin_orbit_coupling_eV": 7.5, "spin_orbit_coupling_included": true, "bare_ionisation_energy_eV": 9.56, "bare_electron_affinity_eV": 0.49}, "fit": "4 cells of SrF₂(111) on 2 of Th₂N₂Te(101), with [10-1] along [010], in 56.2 Å² and 122 atoms; the film is strained by +0.3% and −3.0% in the plane and +1.4% along its normal", "values": {"valence_offset_eV": -6.5, "conduction_offset_eV": 0.53, "work_of_separation_J_per_m2": 0.49, "shortest_distance_across_A": 2.68, "interface_dipole_eV": -0.13, "alignment": "straddling (type I), with the lower conduction edge in Th₂N₂Te and the higher valence edge in Th₂N₂Te"}, "standard_errors": {}, "definitions": {"valence_offset_eV": "The film's valence edge less the substrate's.", "conduction_offset_eV": "The film's conduction edge less the substrate's.", "work_of_separation_J_per_m2": "The energy to part the interface into two relaxed slabs, with the film still strained.", "shortest_distance_across_A": "The shortest distance between an atom of the substrate and one of the film.", "interface_dipole_eV": "How far joining raises the film's levels against the substrate's, from where a common vacuum level puts them."}, "search": ["the learned potential PET-MAD, with D3's dispersion, relaxed 32 placings, and has a work of separation of 0.77 J/m² for this one", "Th₂N₂Te ends, before relaxing and in one cell of its face, in Th, N at 0.3 Å, Te at 1.3 Å, N at 2.3 Å", "SrF₂ ends, before relaxing and in one cell of its face, in F, Sr at 0.8 Å, F at 1.7 Å"], "other_endings": [], "bonding": "shortest distance across 2.68 Å (F–Th, the film's atom first); contacts within 1.17 times their covalent radii and 0.7 Å of both atoms' shortest: F–Th 7.1 per nm² at 2.68–2.87 Å", "structure": {"cell_A": [[4.096, 0.0, 0.0], [0.0, 13.712, 0.0], [0.0, 0.0, 51.84]], "symbols": "Th N Te N Th Th N Te N Th Th N Te N Th Th N Te N Th Th N Te N Th Th N Te N Th Th N Te N Th Th N Te N Th Th N Te N Th Th N Te N Th F Sr F F Sr F F Sr F F Sr F F Sr F F Sr F F Sr F F Sr F F Sr F F Sr F F Sr F F Sr F F Sr F F Sr F F Sr F F Sr F F Sr F F Sr F F Sr F F Sr F F Sr F F Sr F F Sr F F Sr F", "substrate_atoms": 50, "positions_from_the_learned_potential_A": [[4.09, 0.3, 6.64], [2.05, 1.24, 6.72], [0.0, 4.67, 7.7], [4.09, 1.0, 8.69], [2.04, 2.13, 8.91], [2.05, 6.23, 10.4], [2.05, 0.52, 10.65], [0.0, 3.67, 11.63], [2.05, 6.79, 12.6], [2.05, 1.03, 12.95], [2.05, 5.09, 14.22], [0.0, 6.18, 14.56], [0.0, 2.45, 15.54], [2.05, 5.57, 16.51], [0.0, 6.66, 16.85], [2.05, 3.87, 18.13], [0.0, 4.96, 18.47], [0.0, 1.22, 19.45], [2.01, 4.38, 20.39], [4.04, 5.49, 20.7], [1.94, 2.75, 22.16], [4.0, 3.87, 22.35], [3.99, 0.22, 23.38], [1.9, 3.59, 24.3], [3.97, 4.53, 24.48], [2.05, 7.16, 6.64], [4.09, 8.1, 6.72], [2.05, 11.53, 7.7], [2.05, 7.86, 8.69], [4.09, 8.98, 8.91], [4.09, 13.09, 10.4], [4.09, 7.37, 10.65], [2.05, 10.53, 11.63], [0.0, 13.65, 12.6], [0.0, 7.88, 12.95], [0.0, 11.95, 14.22], [2.05, 13.04, 14.56], [2.05, 9.3, 15.54], [4.1, 12.43, 16.51], [2.05, 13.51, 16.85], [0.0, 10.73, 18.13], [2.05, 11.81, 18.47], [2.05, 8.08, 19.45], [0.05, 11.23, 20.39], [2.1, 12.35, 20.7], [0.11, 9.61, 22.16], [2.15, 10.72, 22.35], [2.17, 7.07, 23.38], [0.16, 10.44, 24.31], [2.18, 11.39, 24.48], [1.03, 10.79, 45.2], [3.08, 9.65, 44.35], [1.03, 8.53, 43.48], [3.08, 9.63, 41.85], [1.03, 8.51, 40.99], [1.03, 10.81, 40.12], [1.03, 8.49, 38.47], [1.03, 10.79, 37.61], [3.08, 9.67, 36.74], [1.03, 10.77, 35.09], [3.08, 9.65, 34.23], [1.03, 8.52, 33.36], [3.08, 9.63, 31.71], [0.99, 8.48, 30.9], [0.99, 10.78, 30.03], [0.83, 8.38, 28.22], [0.73, 10.72, 27.67], [2.69, 9.82, 26.63], [3.08, 7.36, 45.2], [1.03, 6.23, 44.35], [3.08, 5.1, 43.48], [1.03, 6.2, 41.85], [3.08, 5.08, 40.99], [3.08, 7.38, 40.12], [3.08, 5.06, 38.47], [3.08, 7.36, 37.61], [1.03, 6.24, 36.74], [3.08, 7.34, 35.09], [1.03, 6.22, 34.23], [3.08, 5.1, 33.36], [1.03, 6.2, 31.71], [3.1, 5.1, 30.91], [2.99, 7.41, 29.91], [3.2, 5.14, 28.37], [2.88, 7.37, 27.35], [0.81, 5.97, 26.47], [1.03, 3.93, 45.2], [3.08, 2.8, 44.35], [1.03, 1.67, 43.48], [3.08, 2.77, 41.85], [1.03, 1.65, 40.99], [1.03, 3.95, 40.12], [1.03, 1.63, 38.47], [1.03, 3.94, 37.61], [3.08, 2.81, 36.74], [1.03, 3.92, 35.09], [3.08, 2.79, 34.23], [1.03, 1.67, 33.36], [3.08, 2.77, 31.71], [1.07, 1.63, 30.9], [1.08, 3.92, 30.04], [1.23, 1.52, 28.22], [1.32, 3.87, 27.68], [3.47, 2.96, 26.63], [3.08, 0.5, 45.2], [1.03, 13.08, 44.35], [3.08, 11.96, 43.48], [1.03, 13.06, 41.85], [3.08, 11.93, 40.99], [3.08, 0.53, 40.12], [3.08, 11.92, 38.47], [3.08, 0.51, 37.61], [1.03, 13.1, 36.74], [3.08, 0.49, 35.09], [1.03, 13.08, 34.23], [3.08, 11.95, 33.36], [1.03, 13.06, 31.71], [3.05, 11.96, 30.91], [3.17, 0.56, 29.91], [2.95, 12.0, 28.37], [3.28, 0.52, 27.35], [1.26, 12.83, 26.46]], "relaxed_positions_A": [[4.09, 0.3, 6.64], [2.05, 1.24, 6.72], [0.0, 4.67, 7.7], [4.09, 1.0, 8.69], [2.04, 2.13, 8.91], [2.05, 6.23, 10.4], [2.05, 0.52, 10.65], [0.0, 3.67, 11.63], [2.05, 6.79, 12.6], [2.05, 1.03, 12.95], [2.05, 5.09, 14.22], [0.0, 6.18, 14.56], [0.0, 2.45, 15.54], [2.05, 5.57, 16.51], [0.0, 6.66, 16.85], [2.05, 3.87, 18.13], [0.0, 4.96, 18.47], [0.0, 1.22, 19.45], [2.01, 4.37, 20.42], [4.05, 5.5, 20.71], [1.95, 2.74, 22.16], [4.01, 3.84, 22.37], [4.02, 0.19, 23.39], [1.9, 3.59, 24.37], [3.98, 4.56, 24.47], [2.05, 7.16, 6.64], [4.09, 8.1, 6.72], [2.05, 11.53, 7.7], [2.05, 7.86, 8.69], [4.09, 8.98, 8.91], [4.09, 13.09, 10.4], [4.09, 7.37, 10.65], [2.05, 10.53, 11.63], [0.0, 13.65, 12.6], [0.0, 7.88, 12.95], [0.0, 11.95, 14.22], [2.05, 13.04, 14.56], [2.05, 9.3, 15.54], [4.1, 12.43, 16.51], [2.05, 13.51, 16.85], [0.0, 10.73, 18.13], [2.05, 11.81, 18.47], [2.05, 8.08, 19.45], [0.04, 11.22, 20.42], [2.09, 12.35, 20.71], [0.1, 9.6, 22.16], [2.14, 10.7, 22.37], [2.13, 7.05, 23.39], [0.15, 10.45, 24.37], [2.17, 11.42, 24.47], [1.03, 10.76, 45.19], [3.08, 9.63, 44.33], [1.03, 8.5, 43.46], [3.08, 9.6, 41.84], [1.03, 8.48, 40.97], [1.03, 10.78, 40.11], [1.03, 8.46, 38.45], [1.03, 10.77, 37.59], [3.08, 9.64, 36.73], [1.03, 10.75, 35.07], [3.08, 9.62, 34.21], [1.03, 8.5, 33.35], [3.08, 9.6, 31.69], [0.99, 8.45, 30.82], [0.99, 10.75, 30.0], [0.83, 8.33, 28.25], [0.71, 10.67, 27.59], [2.71, 9.74, 26.73], [3.08, 7.33, 45.19], [1.03, 6.2, 44.33], [3.08, 5.08, 43.46], [1.03, 6.18, 41.84], [3.07, 5.05, 40.97], [3.08, 7.36, 40.11], [3.08, 5.03, 38.45], [3.08, 7.34, 37.59], [1.03, 6.21, 36.73], [3.08, 7.32, 35.07], [1.03, 6.2, 34.21], [3.08, 5.07, 33.35], [1.03, 6.18, 31.69], [3.1, 5.07, 30.84], [2.99, 7.38, 29.94], [3.17, 5.12, 28.37], [2.88, 7.33, 27.27], [0.82, 5.97, 26.54], [1.03, 3.9, 45.19], [3.08, 2.77, 44.33], [1.03, 1.65, 43.46], [3.08, 2.75, 41.84], [1.03, 1.62, 40.97], [1.03, 3.93, 40.11], [1.03, 1.61, 38.45], [1.03, 3.91, 37.59], [3.08, 2.79, 36.73], [1.03, 3.89, 35.07], [3.08, 2.77, 34.21], [1.03, 1.64, 33.35], [3.08, 2.75, 31.69], [1.07, 1.6, 30.82], [1.07, 3.89, 30.0], [1.23, 1.47, 28.25], [1.34, 3.81, 27.59], [3.44, 2.88, 26.73], [3.08, 0.48, 45.19], [1.03, 13.06, 44.33], [3.08, 11.93, 43.46], [1.03, 13.03, 41.84], [3.07, 11.91, 40.97], [3.08, 0.5, 40.11], [3.08, 11.89, 38.45], [3.08, 0.48, 37.59], [1.03, 13.07, 36.73], [3.08, 0.46, 35.07], [1.03, 13.05, 34.21], [3.08, 11.93, 33.35], [1.03, 13.03, 31.69], [3.05, 11.93, 30.84], [3.16, 0.52, 29.94], [2.98, 11.98, 28.37], [3.27, 0.47, 27.27], [1.23, 12.83, 26.54]], "largest_force_eV_per_A": 0.033}, "run_times": ["structure search with the learned potential PET-MAD and D3 (122 atoms): 107 s on 16 vCPUs (Intel Xeon).", "r²SCAN+rVV10 potentials and edges of a bulk crystal in our DFT code, 2 runs (3 to 5 atoms): 4 to 8 s each on 16 vCPUs (AMD EPYC, Intel Xeon).", "HSE06 band edges of a bulk crystal in our DFT code, 2 runs (3 to 5 atoms): 9 s each on 16 vCPUs (AMD EPYC, Intel Xeon).", "r²SCAN+rVV10 relaxation of a slab in our DFT code, 3 runs (50 to 122 atoms): 26 to 560 s each on 16 vCPUs (AMD EPYC, Intel Xeon).", "r²SCAN+rVV10 single point of a slab in our DFT code, 3 runs (50 to 122 atoms): 22 to 182 s each on 16 vCPUs (AMD EPYC)."]}